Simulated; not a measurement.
{"formula": "Mg4Pt15Zn", "space_group": "P4/mmm", "property": "plasma frequency and Fermi velocity", "method": {"name": "r²SCAN", "program": "The DFT code and BoltzTraP2 26.3.1", "known_error": "In our tests on 28 metals, its plasma frequencies missed the measured ones by 13% in the median and were mostly too high, most of all in the magnets Fe and FeSn, at 1.7 and 2.6 times the measured."}, "notes": ["BoltzTraP2 interpolated the bands from 8330 irreducible k-points. The sums over the Fermi surface are at 300 K, without spin–orbit coupling. The plasma frequency is Drude's, unscreened. All electrons are taken to have one mean free path λ, which isn't calculated. Correlations that make electrons heavier are left out."], "values": {"plasma_frequency_eV": 5.74, "rms_fermi_velocity_1e5_m_per_s": 4.45, "resistivity_times_mean_free_path_1e-16_ohm_m2": 7.59, "lowest_plasma_frequency_eV": 5.21, "highest_plasma_frequency_eV": 5.98, "resistivity_times_mean_free_path_along_best_axis_1e-16_ohm_m2": 7.0, "resistivity_times_mean_free_path_along_worst_axis_1e-16_ohm_m2": 9.13}, "structure": {"cell": {"a": 3.922, "c": 19.605}, "sites": [["Mg", "2g", 0, 0, 0.1984], ["Mg", "2g", 0, 0, 0.3997], ["Pt", "1c", 0.5, 0.5, 0], ["Pt", "2e", 0, 0.5, 0.5], ["Pt", "2h", 0.5, 0.5, 0.199], ["Pt", "2h", 0.5, 0.5, 0.3996], ["Pt", "4i", 0, 0.5, 0.0982], ["Pt", "4i", 0, 0.5, 0.2993], ["Zn", "1a", 0, 0, 0]], "relaxed_in": "r²SCAN", "starting_structure": "a guess, made by putting other elements into another crystal's structure, and relaxing or resizing it with learned potentials"}, "ground_state": {"method": "r²SCAN", "program": "dft", "energy_above_hull_meV_per_atom": 0, "magnetic_order": "none"}, "notes_on_the_results": {"notes": ["The plasma frequency is 5.98 eV in the ab plane and 5.21 along c, with a root mean square of 5.74. On their own k-mesh, these sums have 0.96 states per eV and atom at the Fermi level.", "The resistivity times λ is 7.00 × 10⁻¹⁶ Ω m² in the ab plane and 9.13 along c, with a harmonic mean of 7.59."]}, "run_times": {"this_property": ["r²SCAN single point with band energies, 34 runs (20 atoms, 144 k-points): from 11 s (bands at 44 k-points) to 61 s (bands at 556 k-points) on 16 vCPUs, summing to 22 min.", "BoltzTraP2, band interpolation and Boltzmann transport, 6 runs (20 atoms): from 5 s (15 bands, 44 irreducible k-points) to 94 s (16 bands, 3,125 irreducible k-points) on 4 vCPUs (AMD EPYC), summing to 2.3 min.", "BoltzTraP2, band interpolation and Boltzmann transport (20 atoms, 16 bands, 8,330 irreducible k-points): 7.0 min on 32 vCPUs (AMD EPYC).", "Together these used 9.9 vCPU-hours."]}}